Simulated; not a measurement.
{"material": "Pm-3m Ca₃SnO(110) on F-43m ZnS(110)", "family": "junctions of semiconductors and insulators", "design": {"substrate": "ZnS", "film": "Ca3SnO", "fit": 1}, "method": "One abrupt interface between two stoichiometric slabs in vacuum, at 0 K, with the film strained to the substrate. Indices are on the axes of each space group's standard setting. Each crystal was relaxed beforehand in r²SCAN+rVV10 in VASP. The learned potential PET-MAD ranked its faces and endings, and with D3 chose the arrangement, and but for magnetic metals and some other magnets set the film's thinning and inner displacements and each slab's far face, which DFT holds as they are. r²SCAN+rVV10 in our DFT code (PAW, 480 eV, dipole correction) relaxed up to 6 Å on each side of the interface, and the same atoms of each slab alone, for up to three pairs of endings. The values are those of the pair with the highest work of separation less the cost of its two cuts, which is the potential's less what the bare slabs gain in DFT. Band edges are those of the unstrained bulk crystals in HSE06, plus any spin–orbit shift from r²SCAN in VASP, lined up by the atoms' potentials in each slab's middle, and followed to the interface along any field there.", "check_against_measurements": {"summary": "The valence offsets were compared with published measurements on 103 pairs, whatever face was measured, and the conduction offsets on 40, many of them derived from measured gaps. They were 0.91 and 0.93 eV off (root mean square). Half of the valence offsets were within 0.38 eV, but 19 missed by over 1 eV, and the worst by 3.9 eV. Sorted afterwards, those with a face that is said to be made neutral by a partly filled plane, or with a warning of a field, did no better than predicting no change, and those with a gap of over 6 eV were about 1.2 eV off. The work and the dipole are unchecked. About a fifth of the library was added after this comparison: most of its magnets, ordered alloys and semimetals, every crystal of over 24 atoms, and those with Pr, Nd or a noble gas.", "properties": {"valence offset": {"bar": "missed, with a mean error in a change of 0.92 eV, against a bar of 0.35 and 1.76 for predicting no change", "least_change_taken_as_resolved": "0.95 eV"}, "conduction offset": {"bar": "missed, with a mean error in a change of 0.70 eV, against a bar of 0.35 and 1.42 for predicting no change", "least_change_taken_as_resolved": "0.95 eV"}}}, "known_limit": "Our DFT code often warns that a k-mesh, which is shifted off Γ, lacks the crystal's symmetry. For 107 bulk crystals with that warning, the HSE06 gaps were within 0.1 eV of VASP's. Its effect on the slabs is untested.", "warnings": ["Nothing tests how far the two crystals would react in time, or whether this interface could be grown. Other faces, endings or oxygen contents can give very different values."], "caution": "Some of these results are doubtful; see the notes after them.", "substrate": {"formula": "ZnS", "space_group": "F-43m", "lattice_lengths_A": [5.37, 5.37, 5.37], "face": "(110)", "cells_in_the_ending": 1, "outer_planes_before_relaxing": "ZnS, ZnS at 1.9 Å", "on_the_relaxed_bare_face": "each element's outermost atom lies at a depth of 0.0 Å for S and 0.6 Å for Zn", "hse06_gap_eV": 3.4, "r2scan_rvv10_gap_without_spin_orbit_coupling_eV": 2.7, "spin_orbit_coupling_included": true, "bare_ionisation_energy_eV": 6.79, "bare_electron_affinity_eV": 3.39}, "film": {"formula": "Ca3SnO", "space_group": "Pm-3m", "lattice_lengths_A": [4.809, 4.809, 4.809], "face": "(110)", "cells_in_the_ending": 1, "outer_planes_before_relaxing": "Ca, CaSnO at 1.7 Å (the cut goes through a plane of Ca₂, and leaves it partly filled, with Ca)", "on_the_relaxed_bare_face": "each element's outermost atom lies at a depth of 0.0 Å for Ca, 1.4 Å for O and 1.5 Å for Sn", "note": "The lattice lengths are the unstrained crystal's, and the bare levels the strained film's.", "hse06_gap_eV": 0.24, "r2scan_rvv10_gap_without_spin_orbit_coupling_eV": 0.12, "spin_orbit_coupling_included": true, "bare_ionisation_energy_eV": 1.63, "bare_electron_affinity_eV": 1.39}, "fit": "2 cells of Ca₃SnO(110) on 3 of ZnS(110), with [1-10] along [1-1-2], in 61.2 Å² and 130 atoms; the film is strained by −3.3% and −3.3% in the plane and +1.8% along its normal", "values": {"valence_offset_eV": 2.46, "conduction_offset_eV": -0.7, "work_of_separation_J_per_m2": 1.49, "shortest_distance_across_A": 2.59, "interface_dipole_eV": -2.7, "alignment": "straddling (type I), with the lower conduction edge in Ca₃SnO and the higher valence edge in Ca₃SnO"}, "standard_errors": {}, "definitions": {"valence_offset_eV": "The film's valence edge less the substrate's.", "conduction_offset_eV": "The film's conduction edge less the substrate's.", "work_of_separation_J_per_m2": "The energy to part the interface into two relaxed slabs, with the film still strained.", "shortest_distance_across_A": "The shortest distance between an atom of the substrate and one of the film.", "interface_dipole_eV": "How far joining raises the film's levels against the substrate's, from where a common vacuum level puts them."}, "search": ["the learned potential PET-MAD, with D3's dispersion, relaxed 32 placings, and has a work of separation of 1.48 J/m² for this one", "ZnS ends, before relaxing and in one cell of its face, in ZnS, ZnS at 1.9 Å", "Ca₃SnO ends, before relaxing and in one cell of its face, in Ca, CaSnO at 1.7 Å (the cut goes through a plane of Ca₂, and leaves it partly filled, with Ca)"], "other_endings": [], "bonding": "shortest distance across 2.59 Å (Sn–Zn, the film's atom first); contacts within 1.17 times their covalent radii and 0.7 Å of both atoms' shortest: Sn–Zn 6.5 per nm² at 2.59–2.88 Å, Ca–S 13.1 per nm² at 2.68–3.01 Å, Ca–Zn 9.8 per nm² at 2.94–3.30 Å", "structure": {"cell_A": [[3.798, 5.37, 0.0], [-7.595, 5.37, 0.0], [0.0, 0.0, 56.0]], "symbols": "Zn S Zn S Zn S Zn S Zn S Zn S Zn S Zn S Zn S Zn S Zn S Zn S Zn S Zn S Zn S Zn S Zn S Zn S Zn S Zn S Zn S Zn S Zn S Zn S Zn S Zn S Zn S Zn S Zn S Zn S Ca Ca Sn O Ca Ca Ca Sn O Ca Ca Ca Sn O Ca Ca Ca Sn O Ca Ca Ca Sn O Ca Ca Ca Sn O Ca Ca Ca Sn O Ca Ca Ca Sn O Ca Ca Ca Sn O Ca Ca Ca Sn O Ca Ca Ca Sn O Ca Ca Ca Sn O Ca Ca Ca Sn O Ca Ca Ca Sn O Ca", "substrate_atoms": 60, "positions_from_the_learned_potential_A": [[-1.9, 8.44, 7.51], [-3.8, 4.12, 6.95], [-3.8, 5.37, 8.89], [-1.9, 6.71, 8.99], [-1.9, 8.07, 10.89], [-3.8, 9.42, 10.84], [-3.8, 5.37, 12.76], [-1.9, 6.71, 12.76], [-1.9, 8.06, 14.66], [-3.8, 4.03, 14.66], [-3.8, 5.37, 16.56], [-1.9, 6.71, 16.56], [-1.9, 8.06, 18.46], [-3.8, 9.4, 18.46], [-3.76, 5.35, 20.41], [-1.88, 6.72, 20.37], [-1.84, 8.12, 22.2], [-3.75, 9.42, 22.16], [-3.76, 5.85, 24.35], [-1.79, 7.0, 24.24], [1.9, 3.07, 7.51], [-3.8, 9.49, 6.95], [-3.8, 10.74, 8.89], [-5.7, 6.71, 8.99], [1.9, 2.7, 10.89], [0.0, 4.05, 10.84], [-3.8, 10.74, 12.76], [-5.7, 6.71, 12.76], [1.9, 2.69, 14.66], [-3.8, 9.4, 14.66], [0.0, 0.0, 16.56], [-5.7, 6.71, 16.56], [-5.7, 8.06, 18.46], [0.0, 4.03, 18.46], [0.02, 0.03, 20.32], [-5.67, 6.7, 20.32], [1.88, 2.87, 22.04], [-0.15, 3.96, 22.29], [-5.91, 7.46, 26.08], [-5.69, 6.93, 23.89], [-1.9, 3.07, 7.51], [-0.0, 4.12, 6.95], [0.0, 5.37, 8.89], [-1.9, 1.34, 8.99], [-1.9, 2.7, 10.89], [-3.8, 4.05, 10.84], [-0.0, 5.37, 12.76], [1.9, 6.71, 12.76], [-1.9, 2.69, 14.66], [-0.0, 4.03, 14.66], [-0.0, 5.37, 16.56], [1.9, 6.71, 16.56], [-1.9, 2.69, 18.46], [-3.8, 4.03, 18.46], [-0.06, 5.32, 20.38], [1.85, 6.66, 20.33], [-1.94, 2.49, 22.27], [-3.7, 4.1, 22.46], [-0.24, 4.97, 24.44], [1.73, 6.3, 24.1], [-2.95, 3.44, 49.05], [1.52, 5.73, 47.79], [-0.33, 3.11, 47.58], [-0.2, 7.32, 47.67], [-1.27, 5.79, 46.08], [-3.19, 3.08, 45.81], [-0.29, 3.16, 44.2], [1.58, 5.81, 44.18], [-2.2, 4.48, 44.17], [-3.15, 3.14, 42.48], [-1.25, 5.83, 42.48], [1.6, 5.83, 40.75], [-0.3, 3.14, 40.75], [-0.3, 7.17, 40.75], [-1.25, 5.83, 39.02], [-3.15, 3.14, 39.02], [-0.3, 3.14, 37.29], [1.6, 5.83, 37.29], [-2.2, 4.48, 37.29], [-3.15, 3.14, 35.56], [-1.25, 5.83, 35.56], [1.6, 5.83, 33.83], [-0.3, 3.14, 33.83], [-0.3, 7.17, 33.83], [-1.25, 5.83, 32.1], [-3.15, 3.14, 32.1], [-0.3, 3.15, 30.38], [1.62, 5.84, 30.4], [-2.19, 4.5, 30.41], [-3.17, 3.15, 28.71], [-1.2, 5.84, 28.63], [1.6, 5.82, 26.84], [-0.41, 3.36, 26.84], [-0.22, 7.25, 27.12], [-3.28, 3.02, 25.24], [-6.74, 6.12, 49.05], [-2.27, 8.41, 47.79], [-4.13, 5.79, 47.58], [-4.0, 10.01, 47.67], [-5.07, 8.48, 46.08], [-6.99, 5.77, 45.81], [-4.09, 5.85, 44.2], [-2.22, 8.49, 44.18], [-6.0, 7.17, 44.17], [-6.95, 5.83, 42.48], [-5.05, 8.51, 42.48], [-2.2, 8.51, 40.75], [-4.1, 5.83, 40.75], [-4.1, 9.85, 40.75], [-5.05, 8.51, 39.02], [-6.95, 5.83, 39.02], [-4.1, 5.83, 37.29], [-2.2, 8.51, 37.29], [-6.0, 7.17, 37.29], [-6.95, 5.83, 35.56], [-5.05, 8.51, 35.56], [-2.2, 8.51, 33.83], [-4.1, 5.83, 33.83], [-4.1, 9.85, 33.83], [-5.05, 8.51, 32.1], [-6.95, 5.83, 32.1], [-4.1, 5.83, 30.36], [-2.22, 8.49, 30.43], [-6.01, 7.17, 30.34], [-6.94, 5.77, 28.54], [-5.05, 8.56, 28.65], [-2.31, 8.2, 26.84], [-4.2, 5.62, 27.01], [-4.08, 9.79, 26.91], [-3.58, 10.34, 24.69]], "relaxed_positions_A": [[-1.9, 8.44, 7.51], [-3.8, 4.12, 6.95], [-3.8, 5.37, 8.89], [-1.9, 6.71, 8.99], [-1.9, 8.07, 10.89], [-3.8, 9.42, 10.84], [-3.8, 5.37, 12.76], [-1.9, 6.71, 12.76], [-1.9, 8.06, 14.66], [-3.8, 4.03, 14.66], [-3.8, 5.37, 16.56], [-1.9, 6.71, 16.56], [-1.9, 8.06, 18.46], [-3.8, 9.4, 18.46], [-3.76, 5.35, 20.43], [-1.88, 6.73, 20.37], [-1.84, 8.14, 22.2], [-3.76, 9.41, 22.14], [-3.77, 5.9, 24.41], [-1.79, 7.05, 24.25], [1.9, 3.07, 7.51], [-3.8, 9.49, 6.95], [-3.8, 10.74, 8.89], [-5.7, 6.71, 8.99], [1.9, 2.7, 10.89], [0.0, 4.05, 10.84], [-3.8, 10.74, 12.76], [-5.7, 6.71, 12.76], [1.9, 2.69, 14.66], [-3.8, 9.4, 14.66], [0.0, 0.0, 16.56], [-5.7, 6.71, 16.56], [-5.7, 8.06, 18.46], [0.0, 4.03, 18.46], [0.01, 0.04, 20.32], [-5.67, 6.7, 20.32], [1.86, 2.86, 22.05], [-0.16, 3.97, 22.28], [-5.92, 7.42, 26.13], [-5.72, 6.93, 23.91], [-1.9, 3.07, 7.51], [-0.0, 4.12, 6.95], [0.0, 5.37, 8.89], [-1.9, 1.34, 8.99], [-1.9, 2.7, 10.89], [-3.8, 4.05, 10.84], [0.0, 5.37, 12.76], [1.9, 6.71, 12.76], [-1.9, 2.69, 14.66], [0.0, 4.03, 14.66], [0.0, 5.37, 16.56], [1.9, 6.71, 16.56], [-1.9, 2.69, 18.46], [-3.8, 4.03, 18.46], [-0.06, 5.32, 20.39], [1.85, 6.66, 20.33], [-1.95, 2.49, 22.28], [-3.7, 4.11, 22.48], [-0.26, 4.95, 24.45], [1.73, 6.28, 24.11], [-2.93, 3.44, 49.07], [1.54, 5.73, 47.81], [-0.31, 3.11, 47.6], [-0.18, 7.32, 47.69], [-1.25, 5.8, 46.1], [-3.17, 3.09, 45.83], [-0.27, 3.16, 44.22], [1.6, 5.81, 44.2], [-2.18, 4.49, 44.19], [-3.13, 3.15, 42.5], [-1.23, 5.83, 42.5], [1.62, 5.83, 40.77], [-0.28, 3.15, 40.77], [-0.28, 7.17, 40.77], [-1.23, 5.83, 39.04], [-3.13, 3.15, 39.04], [-0.28, 3.15, 37.31], [1.62, 5.83, 37.31], [-2.18, 4.49, 37.31], [-3.13, 3.15, 35.58], [-1.23, 5.83, 35.58], [1.62, 5.83, 33.84], [-0.28, 3.15, 33.84], [-0.28, 7.17, 33.84], [-1.23, 5.83, 32.11], [-3.13, 3.15, 32.11], [-0.28, 3.15, 30.41], [1.65, 5.84, 30.4], [-2.17, 4.5, 30.43], [-3.16, 3.12, 28.75], [-1.18, 5.83, 28.67], [1.61, 5.81, 26.86], [-0.44, 3.36, 26.84], [-0.21, 7.24, 27.15], [-3.28, 3.01, 25.25], [-6.72, 6.13, 49.07], [-2.25, 8.41, 47.81], [-4.11, 5.79, 47.6], [-3.98, 10.01, 47.69], [-5.05, 8.48, 46.1], [-6.97, 5.77, 45.83], [-4.07, 5.85, 44.22], [-2.2, 8.49, 44.2], [-5.98, 7.17, 44.19], [-6.93, 5.83, 42.5], [-5.03, 8.52, 42.5], [-2.18, 8.52, 40.77], [-4.08, 5.83, 40.77], [-4.08, 9.86, 40.77], [-5.03, 8.52, 39.04], [-6.93, 5.83, 39.04], [-4.08, 5.83, 37.31], [-2.18, 8.52, 37.31], [-5.98, 7.17, 37.31], [-6.93, 5.83, 35.58], [-5.03, 8.52, 35.58], [-2.18, 8.52, 33.84], [-4.08, 5.83, 33.84], [-4.08, 9.86, 33.84], [-5.03, 8.52, 32.11], [-6.93, 5.83, 32.11], [-4.08, 5.83, 30.4], [-2.21, 8.5, 30.41], [-5.99, 7.18, 30.35], [-6.93, 5.77, 28.57], [-5.03, 8.57, 28.68], [-2.29, 8.21, 26.89], [-4.16, 5.6, 27.05], [-4.07, 9.79, 26.94], [-3.58, 10.31, 24.69]], "largest_force_eV_per_A": 0.014}, "notes_on_the_results": {"warnings": ["In the slab of Ca₃SnO, the elements' potentials have shifted from the bulk's by amounts that differ by 0.28 eV, and their mean places its edges.", "Ca₃SnO's bare levels, and so the dipole, are those of its partly filled plane, and may be far from a real surface's. So may the line-up, where the crystals hardly bond.", "r²SCAN all but closes Ca₃SnO's gap, so its edges are less sure.", "The joined cell has rearranged, moving an atom of Zn in ZnS by 3.3 Å, and another search could end elsewhere.", "The crystals have begun to react or mix, and the values include that. These atoms have lost at least half of their shortest bonds to their own crystal, and are bonded to the other: 1 Zn of ZnS (from S to Sn)."]}, "run_times": ["structure search with the learned potential PET-MAD and D3 (130 atoms): 242 s on 16 vCPUs (Intel Xeon).", "r²SCAN+rVV10 potentials and edges of a bulk crystal in our DFT code, 2 runs (2 to 5 atoms): 4 s each on 16 vCPUs (AMD EPYC).", "HSE06 band edges of a bulk crystal in our DFT code, 2 runs (2 to 5 atoms): 8 to 9 s each on 16 vCPUs (AMD EPYC, Intel Xeon).", "r²SCAN+rVV10 relaxation of a slab in our DFT code, 3 runs (60 to 130 atoms): 26 to 504 s each on 16 vCPUs (AMD EPYC, Intel Xeon).", "r²SCAN+rVV10 single point of a slab in our DFT code, 3 runs (60 to 130 atoms): 20 to 146 s each on 16 vCPUs (AMD EPYC, Intel Xeon)."]}